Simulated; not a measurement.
{"series": "Ordered monolayers: R = octadecyl; bare wurtzite ZnO(10-10); 3.98 molecules per nm²", "what_changes": "the head", "about": "These values are gathered from the members' own records, and the series may have further members that aren't given here. A pair of members is compared in the methods that have both. The methods disagree on it if two put it in opposite orders, each by more than any stated margin, and it's otherwise too close to tell if one is within that margin. Signs are counted likewise. A percentage is null where the mean size is within the margin. Agreement between methods doesn't show that they're right.", "quantities": [{"quantity": "the energy of the equation, per molecule, in eV", "methods_and_checks": ["Plane-wave PAW DFT in VASP 6.6.1, at 0 K with no vibrations. rev-vdW-DF2 relaxed the structures, and r²SCAN+rVV10, optB88-vdW and BEEF-vdW are single points on those. These calculations missed our marks against measured monolayers, as their changes of work function are off by 69 to 87%, mostly too negative, and their energies are unchecked. A second, harder search of 55 random layers found a packing over 0.1 eV lower for 3 of them, by up to 0.3 eV (16%). It moved their changes of work function, which depend strongly on the packing, by about 0.14 eV (12%) on average, and by up to 1.6 eV."], "members": [{"member": "R–COOH → RCOO* + H*", "rev-vdW-DF2": -3.51, "r²SCAN+rVV10": -3.69, "optB88-vdW": -4.25, "BEEF-vdW": -3.09}, {"member": "R–NH₂ → RNH₂*", "rev-vdW-DF2": -2.83, "r²SCAN+rVV10": -2.97, "optB88-vdW": -3.51, "BEEF-vdW": -2.21}, {"member": "R–OH → RO* + H*", "note": "Protons moved as it relaxed. In each cell the molecules have given 1 to the face, where by the equation they give 2. The values are of the relaxed structure.", "rev-vdW-DF2": -2.82, "r²SCAN+rVV10": -2.95, "optB88-vdW": -3.51, "BEEF-vdW": -2.25}, {"member": "R–PO(OH)₂ → RPO₃H* + H*", "note": "A proton has passed between the cell's heads, which hold 0 and 2 acidic H, so the equation gives only their average form.", "rev-vdW-DF2": -4.31, "r²SCAN+rVV10": -4.56, "optB88-vdW": -5.08, "BEEF-vdW": -3.66}, {"member": "R–SH → RS* + H*", "rev-vdW-DF2": -3.3, "r²SCAN+rVV10": -3.47, "optB88-vdW": -3.98, "BEEF-vdW": -2.78}, {"member": "R–SO₃H → RSO₃* + H*", "rev-vdW-DF2": -3.99, "r²SCAN+rVV10": -4.23, "optB88-vdW": -4.77, "BEEF-vdW": -3.6}], "agreement": {"margin": 0.1, "all methods": {"on_each_member's_sign": {"agree": 6, "disagree": 0}, "on_each_pair's_order": {"agree": 13, "disagree": 0, "too_close_to_tell": 2}}, "r²SCAN+rVV10 against rev-vdW-DF2": {"on_each_member's_sign": {"agree": 6, "disagree": 0}, "on_each_pair's_order": {"agree": 14, "disagree": 0, "too_close_to_tell": 1}, "mean_difference": -0.185, "mean_absolute_difference_as_percent_of_the_mean_size": 5.3, "mean_absolute_difference_in_changes_between_members_as_percent_of_their_mean_size": 8.2}, "optB88-vdW against rev-vdW-DF2": {"on_each_member's_sign": {"agree": 6, "disagree": 0}, "on_each_pair's_order": {"agree": 14, "disagree": 0, "too_close_to_tell": 1}, "mean_difference": -0.723, "mean_absolute_difference_as_percent_of_the_mean_size": 20.9, "mean_absolute_difference_in_changes_between_members_as_percent_of_their_mean_size": 7.4}, "BEEF-vdW against rev-vdW-DF2": {"on_each_member's_sign": {"agree": 6, "disagree": 0}, "on_each_pair's_order": {"agree": 13, "disagree": 0, "too_close_to_tell": 2}, "mean_difference": 0.528, "mean_absolute_difference_as_percent_of_the_mean_size": 15.3, "mean_absolute_difference_in_changes_between_members_as_percent_of_their_mean_size": 17.5}}}, {"quantity": "the change of work function, in eV", "methods_and_checks": ["Plane-wave PAW DFT in VASP 6.6.1, at 0 K with no vibrations. rev-vdW-DF2 relaxed the structures, and r²SCAN+rVV10, optB88-vdW and BEEF-vdW are single points on those. These calculations missed our marks against measured monolayers, as their changes of work function are off by 69 to 87%, mostly too negative, and their energies are unchecked. A second, harder search of 55 random layers found a packing over 0.1 eV lower for 3 of them, by up to 0.3 eV (16%). It moved their changes of work function, which depend strongly on the packing, by about 0.14 eV (12%) on average, and by up to 1.6 eV."], "members": [{"member": "R–COOH → RCOO* + H*", "rev-vdW-DF2": -0.66, "r²SCAN+rVV10": -0.59, "optB88-vdW": -0.66, "BEEF-vdW": -0.53}, {"member": "R–NH₂ → RNH₂*", "rev-vdW-DF2": -2.45, "r²SCAN+rVV10": -2.44, "optB88-vdW": -2.46, "BEEF-vdW": -2.42}, {"member": "R–OH → RO* + H*", "note": "Protons moved as it relaxed. In each cell the molecules have given 1 to the face, where by the equation they give 2. The values are of the relaxed structure.", "rev-vdW-DF2": -0.91, "r²SCAN+rVV10": -0.86, "optB88-vdW": -0.91, "BEEF-vdW": -0.84}, {"member": "R–PO(OH)₂ → RPO₃H* + H*", "note": "A proton has passed between the cell's heads, which hold 0 and 2 acidic H, so the equation gives only their average form.", "rev-vdW-DF2": -0.33, "r²SCAN+rVV10": -0.22, "optB88-vdW": -0.33, "BEEF-vdW": -0.19}, {"member": "R–SH → RS* + H*", "rev-vdW-DF2": -0.78, "r²SCAN+rVV10": -0.69, "optB88-vdW": -0.78, "BEEF-vdW": -0.66}, {"member": "R–SO₃H → RSO₃* + H*", "rev-vdW-DF2": -0.12, "r²SCAN+rVV10": -0.03, "optB88-vdW": -0.12, "BEEF-vdW": 0.01}], "agreement": {"margin": 0.3, "all methods": {"on_each_member's_sign": {"agree": 4, "disagree": 0, "too_close_to_tell": 2}, "on_each_pair's_order": {"agree": 11, "disagree": 0, "too_close_to_tell": 4}}, "r²SCAN+rVV10 against rev-vdW-DF2": {"on_each_member's_sign": {"agree": 4, "disagree": 0, "too_close_to_tell": 2}, "on_each_pair's_order": {"agree": 11, "disagree": 0, "too_close_to_tell": 4}, "mean_difference": 0.07, "mean_absolute_difference_as_percent_of_the_mean_size": 8.0, "mean_absolute_difference_in_changes_between_members_as_percent_of_their_mean_size": 4.7}, "optB88-vdW against rev-vdW-DF2": {"on_each_member's_sign": {"agree": 5, "disagree": 0, "too_close_to_tell": 1}, "on_each_pair's_order": {"agree": 11, "disagree": 0, "too_close_to_tell": 4}, "mean_difference": -0.00167, "mean_absolute_difference_as_percent_of_the_mean_size": 0.2, "mean_absolute_difference_in_changes_between_members_as_percent_of_their_mean_size": 0.4}, "BEEF-vdW against rev-vdW-DF2": {"on_each_member's_sign": {"agree": 4, "disagree": 0, "too_close_to_tell": 2}, "on_each_pair's_order": {"agree": 11, "disagree": 0, "too_close_to_tell": 4}, "mean_difference": 0.103, "mean_absolute_difference_as_percent_of_the_mean_size": 11.8, "mean_absolute_difference_in_changes_between_members_as_percent_of_their_mean_size": 5.5}}}]}